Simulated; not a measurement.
{"series": "Defects on a site of Ga in wurtzite GaN, at the charge +2", "what_changes": "the guest", "about": "These values are gathered from the members' own records, and the series may have further members that aren't given here. A pair of members is compared in the methods that have both. The methods disagree on it if two put it in opposite orders, each by more than any stated margin, and it's otherwise too close to tell if one is within that margin. Signs are counted likewise. A percentage is null where the mean size is within the margin. Agreement between methods doesn't show that they're right.", "quantities": [{"quantity": "the relaxation volume with the Fermi level tied to the conduction band's edge, in Å³", "methods_and_checks": ["Plane-wave PAW DFT, from supercells' stresses, with each method on its own lattice. Against measurements, and as a share of their mean size, HSE06 missed the volumes of 12 dopants in Si, Ge, GaAs and diamond by 20% on average, the pressure shifts of 16 levels in Si, Ge, GaAs and InP by 19%, and the traceless dipoles of 6 defects in Si and diamond by 26%, with every clear sign right. Most of those levels' shifts are largely the band's own. No other host was checked, and so no oxide or nitride."], "members": [{"member": "As on a site of Ga", "HSE06": 12.6, "DD-r²SCAN": 12.3, "r²SCAN": 12.4}, {"member": "Ir on a site of Ga", "HSE06": 17.3, "DD-r²SCAN": 17.0, "r²SCAN": 17.0}, {"member": "Mo on a site of Ga", "HSE06": 17.7, "DD-r²SCAN": 17.5, "r²SCAN": 17.5}, {"member": "N on a site of Ga", "HSE06": 12.6, "DD-r²SCAN": 12.0, "r²SCAN": 11.6}, {"member": "Nb on a site of Ga", "HSE06": 18.7, "DD-r²SCAN": 18.6, "r²SCAN": 18.5, "HSEsol": 18.0}, {"member": "Os on a site of Ga", "HSE06": 17.3, "DD-r²SCAN": 17.1, "r²SCAN": 17.1, "HSEsol": 16.6}, {"member": "P on a site of Ga", "HSE06": 7.0, "DD-r²SCAN": 6.9, "r²SCAN": 6.8}, {"member": "Re on a site of Ga", "HSE06": 17.8, "DD-r²SCAN": 17.6, "r²SCAN": 17.5, "HSEsol": 17.1}, {"member": "Sb on a site of Ga", "HSE06": 19.7, "DD-r²SCAN": 19.4, "r²SCAN": 19.6, "HSEsol": 19.0}, {"member": "Ta on a site of Ga", "HSE06": 18.9, "DD-r²SCAN": 18.7, "r²SCAN": 18.5, "HSEsol": 18.3}, {"member": "Tc on a site of Ga", "HSE06": 16.9, "DD-r²SCAN": 16.7, "r²SCAN": 16.7}, {"member": "W on a site of Ga", "HSE06": 18.3, "DD-r²SCAN": 18.0, "r²SCAN": 18.0}], "agreement": {"margin": 0.7, "all methods": {"on_each_member's_sign": {"agree": 12, "disagree": 0}, "on_each_pair's_order": {"agree": 51, "disagree": 0, "too_close_to_tell": 15}}, "DD-r²SCAN against HSE06": {"on_each_member's_sign": {"agree": 12, "disagree": 0}, "on_each_pair's_order": {"agree": 51, "disagree": 0, "too_close_to_tell": 15}, "mean_difference": -0.25, "mean_absolute_difference_as_percent_of_the_mean_size": 1.5, "mean_absolute_difference_in_changes_between_members_as_percent_of_their_mean_size": 3.5}, "r²SCAN against HSE06": {"on_each_member's_sign": {"agree": 12, "disagree": 0}, "on_each_pair's_order": {"agree": 52, "disagree": 0, "too_close_to_tell": 14}, "mean_difference": -0.3, "mean_absolute_difference_as_percent_of_the_mean_size": 1.8, "mean_absolute_difference_in_changes_between_members_as_percent_of_their_mean_size": 5.3}, "HSEsol against HSE06": {"on_each_member's_sign": {"agree": 5, "disagree": 0}, "on_each_pair's_order": {"agree": 7, "disagree": 0, "too_close_to_tell": 3}, "mean_difference": -0.68, "mean_absolute_difference_as_percent_of_the_mean_size": 3.7, "mean_absolute_difference_in_changes_between_members_as_percent_of_their_mean_size": 3.4}}}]}